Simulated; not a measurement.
{"material": "Cmce P(010) on P6₃/mmc InGaO₃(10-12)", "family": "junctions of semiconductors and insulators", "design": {"substrate": "InGaO3", "film": "P", "fit": 1}, "method": "One abrupt interface between two stoichiometric slabs in vacuum, at 0 K, with the film strained to the substrate. Indices are on the axes of each space group's standard setting. Each crystal was relaxed beforehand in r²SCAN+rVV10 in VASP. The learned potential PET-MAD ranked its faces and endings, and with D3 chose the arrangement, and but for magnetic metals and some other magnets set the film's thinning and inner displacements and each slab's far face, which DFT holds as they are. r²SCAN+rVV10 in our DFT code (PAW, 480 eV, dipole correction) relaxed up to 6 Å on each side of the interface, and the same atoms of each slab alone, for up to three pairs of endings. The values are those of the pair with the highest work of separation less the cost of its two cuts, which is the potential's less what the bare slabs gain in DFT. Band edges are those of the unstrained bulk crystals in HSE06, plus any spin–orbit shift from r²SCAN in VASP, lined up by the atoms' potentials in each slab's middle, and followed to the interface along any field there.", "check_against_measurements": {"summary": "The valence offsets were compared with published measurements on 103 pairs, whatever face was measured, and the conduction offsets on 40, many of them derived from measured gaps. They were 0.91 and 0.93 eV off (root mean square). Half of the valence offsets were within 0.38 eV, but 19 missed by over 1 eV, and the worst by 3.9 eV. Sorted afterwards, those with a face that is said to be made neutral by a partly filled plane, or with a warning of a field, did no better than predicting no change, and those with a gap of over 6 eV were about 1.2 eV off. The work and the dipole are unchecked. About a fifth of the library was added after this comparison: most of its magnets, ordered alloys and semimetals, every crystal of over 24 atoms, and those with Pr, Nd or a noble gas.", "properties": {"valence offset": {"bar": "missed, with a mean error in a change of 0.92 eV, against a bar of 0.35 and 1.76 for predicting no change", "least_change_taken_as_resolved": "0.95 eV"}, "conduction offset": {"bar": "missed, with a mean error in a change of 0.70 eV, against a bar of 0.35 and 1.42 for predicting no change", "least_change_taken_as_resolved": "0.95 eV"}}}, "known_limit": "Our DFT code often warns that a k-mesh, which is shifted off Γ, lacks the crystal's symmetry. For 107 bulk crystals with that warning, the HSE06 gaps were within 0.1 eV of VASP's. Its effect on the slabs is untested.", "warnings": ["Nothing tests how far the two crystals would react in time, or whether this interface could be grown. Other faces, endings or oxygen contents can give very different values."], "caution": "Some of these results are doubtful; see the notes after them.", "substrate": {"formula": "InGaO3", "space_group": "P6_3/mmc", "lattice_lengths_A": [3.322, 3.322, 12.027], "face": "(10-12)", "cells_in_the_ending": 1, "outer_planes_before_relaxing": "O₂, GaO at 0.9 Å, In₂ at 1.3 Å, GaO at 1.7 Å (the cut goes through a plane of O₄, and leaves it partly filled, with O₂)", "on_the_relaxed_bare_face": "each element's outermost atom lies at a depth of 0.0 Å for O, 0.9 Å for Ga and 1.0 Å for In", "hse06_gap_eV": 3.3, "r2scan_rvv10_gap_without_spin_orbit_coupling_eV": 2.19, "spin_orbit_coupling_included": true, "bare_ionisation_energy_eV": 9.21, "bare_electron_affinity_eV": 5.92}, "film": {"formula": "P", "space_group": "Cmce", "lattice_lengths_A": [3.287, 10.659, 4.484], "face": "(010)", "cells_in_the_ending": 1, "outer_planes_before_relaxing": "P₂, P₂ at 2.1 Å", "note": "The lattice lengths are the unstrained crystal's, and the bare levels the strained film's.", "hse06_gap_eV": 0.39, "r2scan_rvv10_gap_without_spin_orbit_coupling_eV": 0.01, "spin_orbit_coupling_included": false, "bare_ionisation_energy_eV": 4.67, "bare_electron_affinity_eV": 4.28}, "fit": "3 cells of P(010) on 1 of InGaO₃(10-12), with [100] along [1-210], in 44.3 Å² and 130 atoms; the film is strained by +1.1% and −0.9% in the plane and −0.1% along its normal", "values": {"valence_offset_eV": 3.63, "conduction_offset_eV": 0.73, "work_of_separation_J_per_m2": 0.62, "shortest_distance_across_A": 1.57, "interface_dipole_eV": -0.91, "alignment": "a broken gap (type III), with the lower conduction edge in InGaO₃ and the higher valence edge in P"}, "standard_errors": {"valence_offset_eV": 0.2, "conduction_offset_eV": 0.2, "interface_dipole_eV": 0.2}, "definitions": {"valence_offset_eV": "The film's valence edge less the substrate's.", "conduction_offset_eV": "The film's conduction edge less the substrate's.", "work_of_separation_J_per_m2": "The energy to part the interface into two relaxed slabs, with the film still strained.", "shortest_distance_across_A": "The shortest distance between an atom of the substrate and one of the film.", "interface_dipole_eV": "How far joining raises the film's levels against the substrate's, from where a common vacuum level puts them.", "standard_errors": "Rough allowances for tied endings, a field in a slab, charge in r²SCAN's bands or a semimetal's gap on the k-mesh. They aren't statistical, and leave out the method's own error."}, "search": ["the learned potential PET-MAD, with D3's dispersion, relaxed 32 placings, and has a work of separation of 0.75 J/m² for this one", "InGaO₃ ends, before relaxing and in one cell of its face, in O₂, GaO at 0.9 Å, In₂ at 1.3 Å, GaO at 1.7 Å (the cut goes through a plane of O₄, and leaves it partly filled, with O₂)", "P ends, before relaxing and in one cell of its face, in P₂, P₂ at 2.1 Å"], "other_endings": [], "bonding": "shortest distance across 1.57 Å (P–O, the film's atom first); contacts within 1.17 times their covalent radii and 0.7 Å of both atoms' shortest: P–O 2.3 per nm² at 1.57 Å, P–Ga 2.3 per nm² at 2.52 Å, P–In 2.3 per nm² at 2.79 Å", "structure": {"cell_A": [[3.322, 0.0, 0.0], [0.0, 13.332, 0.0], [0.0, 0.0, 56.0]], "symbols": "O O Ga O In In O Ga O O O O Ga O In In O Ga O O O O Ga O In In O Ga O O O O Ga O In In O Ga O O O O Ga O In In O Ga O O O O Ga O In In O Ga O O O O Ga O In In O Ga O O P P P P P P P P P P P P P P P P P P P P P P P P P P P P P P P P P P P P P P P P P P P P P P P P P P P P P P P P P P P P", "substrate_atoms": 70, "positions_from_the_learned_potential_A": [[1.64, 6.36, 6.51], [1.66, 2.35, 6.79], [0.0, 2.12, 7.45], [3.32, 10.96, 7.28], [3.31, 5.93, 7.55], [1.66, 12.19, 7.93], [3.32, 0.28, 8.11], [0.0, 9.48, 8.4], [3.32, 7.76, 8.97], [0.0, 3.12, 9.09], [1.66, 10.02, 9.16], [1.67, 5.36, 9.07], [1.66, 3.62, 9.89], [1.66, 12.45, 10.08], [1.66, 7.05, 10.34], [0.0, 0.51, 10.37], [1.66, 1.82, 10.78], [1.66, 10.68, 10.94], [1.66, 8.87, 11.63], [1.66, 4.42, 11.67], [0.0, 11.05, 11.73], [3.32, 6.61, 11.67], [3.32, 4.83, 12.54], [0.0, 0.34, 12.56], [0.0, 8.37, 12.97], [1.66, 1.7, 12.97], [3.32, 3.06, 13.38], [0.0, 11.91, 13.4], [0.0, 10.14, 14.25], [0.0, 5.65, 14.27], [1.66, 12.32, 14.27], [1.66, 7.83, 14.29], [1.66, 6.07, 15.13], [1.66, 1.58, 15.16], [1.66, 9.61, 15.57], [0.0, 2.94, 15.57], [1.66, 4.3, 15.98], [1.66, 13.15, 16.0], [1.66, 11.38, 16.84], [1.66, 6.9, 16.86], [0.0, 0.23, 16.86], [3.32, 9.07, 16.89], [3.32, 7.31, 17.73], [0.0, 2.82, 17.75], [0.0, 10.85, 18.16], [1.66, 4.18, 18.16], [3.32, 5.55, 18.57], [0.0, 1.06, 18.59], [0.0, 12.62, 19.56], [0.0, 8.13, 19.45], [1.66, 1.44, 19.48], [1.66, 10.35, 19.48], [1.66, 8.57, 20.25], [1.66, 4.11, 20.39], [1.66, 12.07, 20.83], [3.32, 5.52, 20.7], [1.66, 6.84, 21.16], [1.66, 2.31, 21.14], [1.66, 0.5, 22.17], [1.66, 9.47, 21.93], [3.32, 2.57, 21.97], [3.32, 11.6, 22.33], [3.32, 9.78, 22.79], [0.0, 5.43, 22.95], [3.32, 0.19, 23.43], [1.66, 6.88, 23.31], [3.32, 8.13, 23.62], [3.32, 3.68, 23.51], [1.66, 3.12, 24.07], [1.66, 12.51, 24.74], [1.65, 7.56, 49.49], [3.31, 9.01, 49.48], [1.65, 6.8, 47.4], [3.32, 5.34, 47.39], [0.0, 7.53, 44.2], [1.66, 8.98, 44.2], [0.0, 6.76, 42.09], [1.66, 5.3, 42.09], [1.66, 7.53, 38.88], [0.0, 8.98, 38.88], [1.66, 6.76, 36.77], [0.0, 5.3, 36.76], [0.0, 7.53, 33.56], [1.66, 8.98, 33.55], [0.0, 6.76, 31.45], [1.66, 5.3, 31.44], [1.66, 7.8, 27.91], [3.32, 9.24, 27.77], [1.66, 6.52, 26.04], [3.32, 5.06, 26.29], [1.65, 3.12, 49.49], [3.31, 4.57, 49.48], [1.65, 2.35, 47.4], [3.32, 0.9, 47.39], [0.0, 3.08, 44.2], [1.66, 4.54, 44.2], [0.0, 2.32, 42.09], [1.66, 0.86, 42.09], [1.66, 3.08, 38.88], [0.0, 4.54, 38.88], [1.66, 2.32, 36.77], [0.0, 0.86, 36.76], [0.0, 3.08, 33.56], [1.66, 4.54, 33.55], [0.0, 2.32, 31.45], [1.66, 0.86, 31.44], [1.66, 3.2, 28.65], [3.32, 4.69, 28.52], [1.66, 2.94, 26.43], [3.32, 1.51, 26.02], [1.65, 12.01, 49.49], [3.31, 0.13, 49.48], [1.65, 11.24, 47.4], [3.32, 9.78, 47.39], [0.0, 11.97, 44.2], [1.66, 0.1, 44.2], [0.0, 11.21, 42.09], [1.66, 9.75, 42.09], [1.66, 11.97, 38.88], [0.0, 0.1, 38.88], [1.66, 11.21, 36.77], [0.0, 9.75, 36.76], [0.0, 11.97, 33.56], [1.66, 0.1, 33.55], [0.0, 11.21, 31.45], [1.66, 9.75, 31.44], [1.66, 12.33, 28.04], [3.32, 0.46, 28.0], [1.66, 11.56, 25.97], [0.0, 10.15, 25.67]], "relaxed_positions_A": [[1.64, 6.36, 6.51], [1.66, 2.35, 6.79], [0.0, 2.12, 7.45], [3.32, 10.96, 7.28], [3.31, 5.93, 7.55], [1.66, 12.19, 7.93], [3.32, 0.28, 8.11], [0.0, 9.48, 8.4], [3.32, 7.76, 8.97], [0.0, 3.12, 9.09], [1.66, 10.02, 9.16], [1.67, 5.36, 9.07], [1.66, 3.62, 9.89], [1.66, 12.45, 10.08], [1.66, 7.05, 10.34], [0.0, 0.51, 10.37], [1.66, 1.82, 10.78], [1.66, 10.68, 10.94], [1.66, 8.87, 11.63], [1.66, 4.42, 11.67], [0.0, 11.05, 11.73], [3.32, 6.61, 11.67], [3.32, 4.83, 12.54], [0.0, 0.34, 12.56], [0.0, 8.37, 12.97], [1.66, 1.7, 12.97], [3.32, 3.06, 13.38], [0.0, 11.91, 13.4], [0.0, 10.14, 14.25], [0.0, 5.65, 14.27], [1.66, 12.32, 14.27], [1.66, 7.83, 14.29], [1.66, 6.07, 15.13], [1.66, 1.58, 15.16], [1.66, 9.61, 15.57], [0.0, 2.94, 15.57], [1.66, 4.3, 15.98], [1.66, 13.15, 16.0], [1.66, 11.38, 16.84], [1.66, 6.9, 16.86], [0.0, 0.23, 16.86], [3.32, 9.07, 16.89], [3.32, 7.31, 17.73], [0.0, 2.82, 17.75], [0.0, 10.85, 18.16], [1.66, 4.18, 18.16], [3.32, 5.55, 18.57], [0.0, 1.06, 18.59], [-0.0, 12.62, 19.51], [-0.0, 8.14, 19.45], [1.66, 1.46, 19.44], [1.66, 10.32, 19.44], [1.66, 8.57, 20.3], [1.66, 4.11, 20.36], [1.66, 12.03, 20.83], [3.32, 5.52, 20.73], [1.66, 6.83, 21.17], [1.66, 2.32, 21.11], [1.66, 0.54, 22.11], [1.66, 9.58, 21.92], [3.32, 2.57, 21.91], [3.32, 11.67, 22.25], [3.32, 9.82, 22.86], [-0.0, 5.35, 22.94], [3.32, 0.21, 23.36], [1.66, 6.79, 23.4], [3.32, 8.04, 23.44], [3.32, 3.61, 23.51], [1.66, 3.03, 24.02], [1.66, 12.69, 24.69], [1.65, 7.39, 49.75], [3.31, 8.84, 49.74], [1.65, 6.62, 47.66], [3.31, 5.17, 47.65], [-0.0, 7.35, 44.46], [1.66, 8.81, 44.46], [0.0, 6.59, 42.35], [1.66, 5.13, 42.34], [1.66, 7.35, 39.14], [-0.0, 8.81, 39.14], [1.66, 6.59, 37.03], [0.0, 5.13, 37.02], [-0.0, 7.35, 33.82], [1.66, 8.81, 33.81], [0.0, 6.59, 31.71], [1.66, 5.13, 31.7], [1.66, 7.62, 28.4], [3.32, 9.0, 28.56], [1.66, 6.68, 26.19], [3.32, 5.21, 26.34], [1.65, 2.95, 49.75], [3.31, 4.4, 49.74], [1.65, 2.18, 47.66], [3.31, 0.72, 47.65], [-0.0, 2.91, 44.46], [1.66, 4.37, 44.46], [0.0, 2.15, 42.35], [1.66, 0.68, 42.34], [1.66, 2.91, 39.14], [-0.0, 4.37, 39.14], [1.66, 2.15, 37.03], [0.0, 0.68, 37.02], [-0.0, 2.91, 33.82], [1.66, 4.37, 33.81], [0.0, 2.15, 31.71], [1.66, 0.68, 31.7], [1.66, 3.26, 28.75], [3.32, 4.76, 28.61], [1.66, 2.84, 26.56], [3.32, 1.44, 26.14], [1.65, 11.83, 49.75], [3.31, -0.05, 49.74], [1.65, 11.07, 47.66], [3.31, 9.61, 47.65], [-0.0, 11.8, 44.46], [1.66, -0.08, 44.46], [0.0, 11.03, 42.35], [1.66, 9.57, 42.34], [1.66, 11.8, 39.14], [-0.0, -0.08, 39.14], [1.66, 11.03, 37.03], [0.0, 9.57, 37.02], [-0.0, 11.8, 33.82], [1.66, -0.08, 33.81], [0.0, 11.03, 31.71], [1.66, 9.57, 31.7], [1.66, 12.01, 27.8], [3.32, 0.14, 27.96], [1.66, 11.45, 25.66], [0.0, 10.07, 25.36]], "largest_force_eV_per_A": 0.025}, "notes_on_the_results": {"warnings": ["Alone, the slab of InGaO₃ has states deep in its gap, as a face that isn't fully reconstructed does. Its bare levels, the dipole and the work may therefore be far from a real surface's, and so may the line-up where the crystals hardly bond.", "r²SCAN all but closes P's gap, so its edges are less sure.", "In r²SCAN's narrower gaps the two crystals' bands overlap, so charge that passes between them may make the offsets too small."]}, "run_times": ["structure search with the learned potential PET-MAD and D3 (130 atoms): 297 s on 16 vCPUs (AMD EPYC).", "r²SCAN+rVV10 potentials and edges of a bulk crystal in our DFT code, 2 runs (4 to 10 atoms): 6 s each on 16 vCPUs (AMD EPYC).", "HSE06 band edges of a bulk crystal in our DFT code, 2 runs (4 to 10 atoms): 7 to 8 s each on 16 vCPUs (AMD EPYC).", "r²SCAN+rVV10 relaxation of a slab in our DFT code, 3 runs (60 to 130 atoms): 56 to 728 s each on 16 vCPUs (AMD EPYC, Intel Xeon).", "r²SCAN+rVV10 single point of a slab in our DFT code, 3 runs (60 to 130 atoms): 34 to 110 s each on 16 vCPUs (AMD EPYC)."]}